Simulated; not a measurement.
{"formula": "Hf4RuRh3", "space_group": "P4/mmm", "property": "Bader charges", "method": {"name": "r²SCAN, with Bader's analysis of the density", "program": "our DFT code", "known_error": "In our tests on over 100 crystals, our DFT code's and VASP's mean charges of an element differed by 0.01 e in the median, and by about 0.3 e at most, in perchlorates, where our DFT code's match a calculation with all the electrons."}, "notes": ["A Bader charge is not an oxidation state: in a salt it's usually smaller, and in an alloy it also counts how the atoms share the space.", "Our own script averages the atoms' charges, and gives any maximum of the density on a bond between two like atoms of a non-metal or metalloid to those atoms.", "Electrons between the atoms, as in an electride, count as an atom's unless the density has a maximum there.", "The values leave out spin–orbit coupling."], "values": {"mean_charges_e": {"Hf": 1.6, "Ru": -1.59, "Rh": -1.61}, "mean_basin_volumes_Å3": {"Hf": 13.2, "Ru": 21.3, "Rh": 21.0}}, "structure": {"cell": {"a": 3.265, "c": 12.843}, "sites": [["Hf", "2g", 0, 0, 0.1248], ["Hf", "2g", 0, 0, 0.3752], ["Ru", "1c", 0.5, 0.5, 0], ["Rh", "1d", 0.5, 0.5, 0.5], ["Rh", "2h", 0.5, 0.5, 0.2505]], "relaxed_in": "r²SCAN", "starting_structure": "a guess, made by putting other elements into a known structure and scaling its cell"}, "ground_state": {"method": "r²SCAN", "program": "our DFT code", "energy_above_hull_meV_per_atom": 57, "magnetic_order": "none"}, "run_times": {"this_property": ["Our DFT code, r²SCAN single point with Bader charges (8 atoms, 676 k-points): 39 s on 4 vCPUs (AMD EPYC)."]}}